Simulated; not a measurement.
{"formula": "Rh3PtBi4", "space_group": "P2/m", "property": "plasma frequency and Fermi velocity", "method": {"name": "r²SCAN", "program": "The DFT code and BoltzTraP2 26.3.1", "known_error": "In our tests on 28 metals, its plasma frequencies missed the measured ones by 13% in the median and were mostly too high, most of all in the magnets Fe and FeSn, at 1.7 and 2.6 times the measured."}, "notes": ["BoltzTraP2 interpolated the bands from 2398 irreducible k-points. The sums over the Fermi surface are at 300 K, without spin–orbit coupling. The plasma frequency is Drude's, unscreened. All electrons are taken to have one mean free path λ, which isn't calculated. Correlations that make electrons heavier are left out."], "structure": {"cell": {"a": 5.656, "b": 4.188, "c": 7.261, "beta": 90.1}, "sites": [["Rh", "1a", 0, 0, 0], ["Rh", "1d", 0.5, 0, 0], ["Rh", "1f", 0, 0.5, 0.5], ["Pt", "1h", 0.5, 0.5, 0.5], ["Bi", "2m", 0.2433, 0, 0.6715], ["Bi", "2n", 0.2477, 0.5, 0.1619]], "relaxed_in": "r²SCAN", "starting_structure": "a guess, made by putting other elements into another crystal's structure, and relaxing or resizing it with learned potentials"}, "values": {"plasma_frequency_eV": 5.69, "rms_fermi_velocity_1e5_m_per_s": 6.79, "resistivity_times_mean_free_path_1e-16_ohm_m2": 11.0, "lowest_plasma_frequency_eV": 5.15, "highest_plasma_frequency_eV": 6.09, "resistivity_times_mean_free_path_along_best_axis_1e-16_ohm_m2": 9.57, "resistivity_times_mean_free_path_along_worst_axis_1e-16_ohm_m2": 13.2}, "ground_state": {"method": "r²SCAN", "program": "dft", "energy_above_hull_meV_per_atom": 7, "magnetic_order": "none"}, "notes_on_the_results": {"notes": ["The plasma frequency is 6.09 eV along b, 5.77 along c and 5.15 normal to the bc plane, with a root mean square of 5.69. On their own k-mesh, these sums have 0.58 states per eV and atom at the Fermi level.", "The resistivity times λ is 9.57 × 10⁻¹⁶ Ω m² along b, 11.0 at 2° from c and 13.2 at 2° from the normal to the bc plane, with a harmonic mean of 11.0."]}, "run_times": {"this_property": ["r²SCAN single point with band energies, 8 runs (8 atoms, 280 k-points): from 11 s (bands at 126 k-points) to 26 s (bands at 1,199 k-points) on 16 vCPUs (AMD EPYC), summing to 2.3 min.", "BoltzTraP2, band interpolation and Boltzmann transport, 4 runs (8 atoms, 8 bands): from 6 s (126 irreducible k-points) to 29 s (2,398 irreducible k-points) on 4 vCPUs (AMD EPYC), summing to 51 s.", "Together these used 40 vCPU-minutes."]}}